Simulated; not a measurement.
{"formula": "La2GeO4(CO3)", "space_group": "P-1", "property": "elastic stiffness", "method": {"name": "r²SCAN, from the stresses under strains of about 1% with the atoms relaxed, at 0 K", "program": "dft", "known_error": "In our tests of r²SCAN on semiconductors and insulators without moments, the bulk modulus was typically 6% from the measured one (167 crystals), and the shear modulus 4%, mostly too high (57)."}, "notes": ["The constants are the independent ones, in Voigt's notation, with x along a and y in the plane of a and b.", "The first three moduli are a polycrystal's, as Hill's means of Reuss's and Voigt's bounds, and they give the sound speeds and the Debye temperature. The hydrostatic bulk modulus is a single crystal's, in the limit of zero pressure. The minimum conductivity is Cahill's estimate of what vibrations alone would carry in the same solid fully disordered, at high temperature, and isn't the crystal's.", "An elastically stable crystal can still have unstable vibrations.", "The remaining notes are on the crystal's structure and ground state.", "The gap in r²SCAN is typically 20 to 30% too narrow, by our tests."], "values": {"bulk_modulus_GPa": 98.4, "shear_modulus_GPa": 43.4, "young_modulus_GPa": 114, "poisson_ratio": 0.31, "elastically_stable": true, "elastic_constants_GPa": {"C11": 172, "C12": 56.3, "C13": 58.7, "C22": 182, "C23": 71.9, "C33": 175, "C44": 37.9, "C55": 42.2, "C66": 35.0, "C14": 3.2, "C15": -3.9, "C16": -0.9, "C24": 5.8, "C25": -8.8, "C26": 10.9, "C34": 16.9, "C35": -4.6, "C36": 2.0, "C45": 8.4, "C46": 6.0, "C56": -1.0}, "density_g_per_cm3": 5.36, "hydrostatic_bulk_modulus_GPa": 96.6, "bulk_modulus_bounds_GPa": [96.6, 100], "shear_modulus_bounds_GPa": [41.1, 45.8], "universal_anisotropy_index": 0.61, "bulk_over_shear_modulus": 2.27, "young_moduli_along_x_y_z_GPa": [145, 142, 132], "linear_compressibilities_along_x_y_z_per_TPa": [3.67, 3.19, 3.49], "longitudinal_sound_speed_km_per_s": 5.4, "transverse_sound_speed_km_per_s": 2.85, "mean_sound_speed_km_per_s": 3.18, "debye_temperature_K": 399, "minimum_lattice_thermal_conductivity_W_per_m_K": 1.1}, "structure": {"cell": {"a": 6.822, "b": 6.882, "c": 7.107, "alpha": 94.92, "beta": 117.62, "gamma": 90.9}, "sites": [["La", "2i", 0.2105, 0.3665, 0.2922], ["La", "2i", 0.2482, 0.1002, 0.7917], ["Ge", "2i", 0.255, 0.8537, 0.273], ["C", "2i", 0.3225, 0.5961, 0.7697], ["O", "2i", 0.0046, 0.719, 0.0929], ["O", "2i", 0.1589, 0.0323, 0.4018], ["O", "2i", 0.1871, 0.7268, 0.7593], ["O", "2i", 0.2394, 0.4258, 0.665], ["O", "2i", 0.3815, 0.9802, 0.1516], ["O", "2i", 0.4113, 0.6836, 0.4388], ["O", "2i", 0.468, 0.3691, 0.1211]], "relaxed_in": "r²SCAN", "starting_structure": "a guess, made by putting other elements into another crystal's structure, and relaxing or resizing it with learned potentials"}, "ground_state": {"method": "r²SCAN", "program": "dft", "energy_above_hull_meV_per_atom": 0, "magnetic_order": "none"}, "run_times": {"this_property": ["r²SCAN relaxation in a fixed cell for the elastic constants, 13 runs (22 atoms, 72 k-points): from 20 s to 41 s (both of those: 6 steps) on 16 vCPUs (AMD EPYC), summing to 6.4 min."]}}